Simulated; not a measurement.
{"formula": "Rb2PbTe3O12", "space_group": "R-3m", "property": "band gap", "method": {"name": "HSE06, without phonons or spin–orbit coupling, but for the values that name the coupling", "program": "dft", "known_error": "In our tests on 150 semiconductors to which it gave 1 to 4 eV, HSE06 missed the measured gap by 0.3 eV on average, and was up to about 1 eV too narrow in ionic ones."}, "notes": ["HSE06's band edges were sought on its k-mesh, at points where the ground state's bands lie at or near their edges, and where its own levels pointed to a narrower gap. So a place that symmetry doesn't fix is usually taken from those bands, and is only rough.", "The change that spin–orbit coupling makes to the gap is from HSE06 made self-consistent with it.", "Coordinates of k are in the reciprocal axes of the conventional cell."], "structure": {"cell": {"a": 7.281, "c": 17.912}, "sites": [["Rb", "6c", 0, 0, 0.3791], ["Pb", "3a", 0, 0, 0], ["Te", "9d", 0.5, 0, 0.5], ["O", "18h", 0.1313, 0.8687, 0.182], ["O", "18h", 0.1462, 0.8538, 0.9374]], "relaxed_in": "r²SCAN", "starting_structure": "a guess, made by putting other elements into another crystal's structure, and relaxing or resizing it with learned potentials"}, "values": {"band_gap_eV": 2.33, "gap_type": "indirect", "valence_top_at": "near k = (0.25, 0, 1.13)", "conduction_bottom_at": "Γ", "least_direct_gap_eV": 2.36, "least_direct_gap_at": "Γ", "band_gap_with_spin_orbit_eV": 2.35, "gap_type_with_spin_orbit": "indirect, but nearly direct", "least_direct_gap_with_spin_orbit_eV": 2.37}, "ground_state": {"method": "r²SCAN", "program": "dft", "energy_above_hull_meV_per_atom": 0, "band_gap_eV": 1.35, "band_gap_with_spin_orbit_eV": 1.37, "magnetic_order": "none"}, "run_times": {"this_property": ["HSE06 single point with band energies, 2 runs (18 atoms, bands at 1 k-point): 18 s (16 k-points) and 33 s (4×4×4 k-mesh) on 16 vCPUs (Intel Xeon).", "HSE06+SOC single point with band energies (18 atoms, 16 k-points, bands at 1 k-point): 2.9 min on 16 vCPUs (Intel Xeon).", "Together these used 61 vCPU-minutes."]}}